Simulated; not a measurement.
{"material": "amorphous Si₇₄La₁₆Ta₁₀ oxynitride with 35% N", "family": "silicate, aluminate and oxynitride glasses", "design": {"Al": 0, "Mg": 0, "Sr": 0, "La": 16, "Y": 0, "Sc": 0, "Ta": 10, "Ti": 0, "nitrogen": 35}, "nominal_atomic_percent": {"Si": 27.65, "La": 5.98, "Ta": 3.74, "O": 40.72, "N": 21.92}, "method": "One small cell of this glass, which a learned potential quenched from the melt. r²SCAN in the DFT code relaxed the atoms without spin, in a cell whose volume the potential had set, and HSE06 was run on the result. A gap lies between a cell's highest filled and lowest empty levels at Γ, so tail and defect states count. The formation energy is from the elements' crystals and O₂ and N₂ molecules, with no correction. The quench is many orders of magnitude faster than any real melt's, and the glass has no hydrogen or pores, so a deposited film may be denser or lighter. This composition may crystallise, unmix or lose nitrogen when it is really melted.", "check_against_measurements": "None of these values has been checked against measurements.", "atoms_in_the_cell": {"La": 4, "N": 17, "O": 32, "Si": 22, "Ta": 3}, "shows_crystalline_order": false, "formation_energy_ev_per_atom": -2.313, "r2scan_gap_ev": 3.328, "hse06_gap_ev": 4.324, "relaxation": {"converged": true, "steps": 6, "energy_change_ev": -0.135, "largest_force_left_ev_per_angstrom": 0.044}, "structure_from_the_learned_potential": {"cubic_cell_side_angstrom": 10.21, "positions_angstrom": {"La": [[4.844, 9.044, 2.587], [4.822, 7.65, 8.802], [6.463, 1.589, 8.283], [0.19, 1.489, 6.96]], "N": [[3.794, 3.464, 5.136], [2.599, 4.335, 9.822], [2.105, 6.124, 7.72], [8.609, 8.299, 1.19], [6.115, 7.602, 4.196], [1.962, 3.167, 7.289], [8.561, 9.245, 3.844], [6.085, 10.142, 5.121], [8.091, 5.518, 0.721], [8.791, 5.881, 6.641], [0.233, 3.601, 1.203], [9.707, 0.863, 2.083], [2.896, 3.714, 2.413], [7.925, 1.701, 3.888], [3.539, 6.086, 4.381], [7.645, 3.128, 1.243], [7.702, 3.76, 8.557]], "O": [[6.029, 4.98, 4.81], [6.082, 7.589, 0.545], [7.47, 10.107, 9.363], [0.067, 4.548, 8.557], [0.203, 0.894, 4.827], [8.06, 1.094, 6.625], [3.786, 1.157, 6.42], [4.445, 3.144, 8.053], [7.771, 8.334, 6.374], [1.27, 4.512, 4.453], [0.978, 6.912, 5.282], [1.206, 7.681, 9.942], [3.238, 8.06, 1.269], [9.427, 3.584, 6.223], [5.53, 4.58, 9.952], [6.182, 2.56, 5.815], [8.98, 4.381, 3.361], [0.743, 8.279, 2.363], [3.895, 0.897, 2.606], [9.824, 1.153, 9.875], [1.544, 5.939, 1.648], [4.348, 2.394, 0.437], [1.956, 1.623, 0.983], [5.719, 2.872, 3.207], [9.21, 6.739, 3.629], [5.116, 9.542, 7.601], [10.009, 8.017, 7.835], [6.808, 0.655, 1.701], [3.595, 8.911, 5.3], [7.688, 7.226, 8.824], [2.385, 8.534, 7.595], [4.751, 6.741, 6.522]], "Si": [[7.188, 8.709, 4.882], [1.691, 4.523, 8.285], [4.173, 3.669, 9.637], [7.196, 4.243, 10.111], [1.802, 4.399, 1.202], [6.996, 2.126, 2.488], [1.723, 7.525, 1.283], [9.359, 8.104, 2.788], [8.936, 4.429, 7.569], [4.597, 9.958, 6.103], [5.434, 3.494, 4.697], [9.288, 0.642, 3.723], [8.563, 7.367, 7.41], [2.858, 4.467, 4.047], [3.33, 2.12, 1.758], [8.908, 4.275, 1.735], [0.353, 1.865, 0.985], [1.295, 7.546, 8.338], [7.132, 1.31, 5.317], [3.449, 2.755, 6.687], [7.645, 7.143, 0.319], [5.201, 6.386, 4.928]], "Ta": [[8.426, 0.018, 0.723], [2.687, 7.198, 5.935], [9.805, 5.367, 4.859]]}}, "structure_relaxed_by_dft": {"cubic_cell_side_angstrom": 10.21, "positions_angstrom": {"La": [[4.847, 9.036, 2.579], [4.748, 7.598, 8.779], [6.471, 1.599, 8.287], [0.197, 1.498, 6.952]], "N": [[3.796, 3.464, 5.119], [2.596, 4.338, 9.808], [2.088, 6.122, 7.698], [8.578, 8.298, 1.202], [6.098, 7.612, 4.21], [1.962, 3.152, 7.27], [8.539, 9.258, 3.825], [6.09, 10.149, 5.147], [8.096, 5.521, 0.703], [8.824, 5.889, 6.626], [0.227, 3.605, 1.184], [9.7, 0.884, 2.104], [2.88, 3.717, 2.404], [7.942, 1.731, 3.915], [3.533, 6.072, 4.403], [7.647, 3.136, 1.243], [7.714, 3.764, 8.551]], "O": [[6.04, 4.984, 4.824], [6.081, 7.574, 0.488], [7.527, 10.155, 9.369], [0.075, 4.525, 8.554], [0.209, 0.836, 4.855], [8.046, 1.101, 6.634], [3.817, 1.162, 6.442], [4.447, 3.164, 8.049], [7.792, 8.354, 6.371], [1.272, 4.488, 4.471], [0.988, 6.882, 5.274], [1.198, 7.681, 9.943], [3.23, 8.025, 1.287], [9.441, 3.601, 6.204], [5.537, 4.552, 9.961], [6.172, 2.573, 5.818], [8.971, 4.376, 3.355], [0.731, 8.28, 2.363], [3.896, 0.906, 2.616], [9.815, 1.151, 9.895], [1.512, 5.938, 1.637], [4.337, 2.379, 0.428], [1.946, 1.621, 0.982], [5.737, 2.891, 3.203], [9.214, 6.754, 3.655], [5.113, 9.527, 7.621], [10.036, 8.026, 7.815], [6.784, 0.662, 1.74], [3.589, 8.921, 5.32], [7.725, 7.215, 8.804], [2.412, 8.523, 7.615], [4.729, 6.735, 6.522]], "Si": [[7.176, 8.718, 4.89], [1.684, 4.517, 8.252], [4.172, 3.662, 9.635], [7.198, 4.247, 10.103], [1.79, 4.403, 1.189], [7.02, 2.142, 2.506], [1.706, 7.523, 1.28], [9.353, 8.107, 2.795], [8.945, 4.432, 7.56], [4.603, 9.949, 6.124], [5.441, 3.498, 4.686], [9.289, 0.65, 3.738], [8.593, 7.383, 7.39], [2.847, 4.464, 4.035], [3.32, 2.106, 1.759], [8.908, 4.283, 1.729], [0.343, 1.864, 0.995], [1.306, 7.549, 8.337], [7.12, 1.328, 5.324], [3.46, 2.756, 6.678], [7.651, 7.145, 0.285], [5.21, 6.385, 4.944]], "Ta": [[8.402, 0.022, 0.764], [2.683, 7.198, 5.917], [9.817, 5.352, 4.844]]}}, "run_times": ["a learned potential's quench at 7 K/ps in LAMMPS, 4 melts to a run, 4 runs (399 to 404 atoms): 3,889 to 4,733 s each on 4 vCPUs (AMD EPYC).", "a learned potential's quench of 6 small cells in LAMMPS (83 atoms): 269 s on 4 vCPUs (AMD EPYC).", "r²SCAN relaxation, 6 runs (78 to 83 atoms): 41 to 240 s each on 16 vCPUs (Intel Xeon).", "r²SCAN single point, 6 runs (78 to 83 atoms): 10 to 16 s each on 16 vCPUs (Intel Xeon).", "HSE06 single point, 6 runs (78 to 83 atoms): 21 to 34 s each on 16 vCPUs (Intel Xeon)."]}